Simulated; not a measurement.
{"formula": "Cs2Pd(SO4)2", "space_group": "P-1", "property": "orbital make-up of the electronic states", "method": {"name": "r²SCAN, with Löwdin's projections of the states", "program": "our DFT code", "known_error": "In our tests on 61 crystals, our DFT code and VASP agreed within 0.05 eV on a centre and 1 point on a share nine times in ten, but another choice of orbitals often changes a share by 10 to 60% of itself, and typically moves a centre by 0.1 eV, or by 0.3 for an early metal's d and 0.7 for a metal's p."}, "notes": ["Our DFT code projects the states on free atoms' orbitals, made orthogonal by Löwdin's method, and our own script averages over energy, so counts and shares are approximate.", "A shell's centre is the mean energy of the middle 80% of its filled states, over all its element's atoms, and its marks are the means around their 10% and 90% points. Its count includes its share of the bonds, so a formally empty shell has one too.", "What a shell has below the lowest energy that is counted, as in the 2s bands of N, O and F, is left out, so its count can be short.", "Energies are from the valence-band top, and states are counted down to −12 eV, or −17 for Cs 5p. A shell may have gaps between its marks, so its centre is a mean and needn't be a level. Weight in a distant band can pull a mark far out, and the centre too.", "The shares of the highest filled and the lowest empty state are means over any states that are degenerate with them. Those within 0.3 eV can differ, since a flatter band nearby can outweigh that state.", "The rest of the states lies in shells that aren't named, such as most elements' outer s, or in no orbital, as between the atoms. Most metals' empty p shells aren't projected on, so their neighbours' counts and shares take in part of that weight.", "The empty d shell of Cs isn't projected on, so the other atoms' shares take in part of that weight.", "These states are calculated without spin–orbit coupling, which would split Cs 5p.", "The remaining notes are on the crystal's structure and ground state.", "In our tests on compounds of Rh, Ir, Pd, Pt or Au with oxygen or a halogen, the gap in r²SCAN was typically 30 to 50% narrower than HSE06's, which may itself be too wide."], "caution": "The crystal's structure or ground state is in some doubt; see the notes after the results.", "values": {"filled_shells": {"Cs 5p": {"electrons_per_atom": 6.0, "centre_eV": -6.49, "lower_mark_eV": -7.1, "upper_mark_eV": -5.5}, "Pd 4d": {"electrons_per_atom": 8.6, "centre_eV": -1.23, "lower_mark_eV": -5.1, "upper_mark_eV": -0.1}, "S 3p": {"electrons_per_atom": 1.2, "centre_eV": -6.72, "lower_mark_eV": -7.7, "upper_mark_eV": -3.9}, "O 2p": {"electrons_per_atom": 4.9, "centre_eV": -3.58, "lower_mark_eV": -7.6, "upper_mark_eV": -1.0}}, "shares_within_0.3_eV_of_the_valence_band_top_percent": {"Pd 4d": 59, "O 2p": 36, "the rest": 5}, "shares_within_0.3_eV_of_the_conduction_band_bottom_percent": {"Pd 4d": 55, "O 2p": 34, "S 3p": 2, "the rest": 9}, "shares_of_the_highest_filled_state_percent": {"Pd 4d": 61, "O 2p": 32, "the rest": 7}, "shares_of_the_lowest_empty_state_percent": {"Pd 4d": 54, "O 2p": 34, "S 3p": 2, "the rest": 10}}, "structure": {"cell": {"a": 4.911, "b": 7.858, "c": 7.591, "alpha": 74.18, "beta": 77.26, "gamma": 66.36}, "sites": [["Cs", "2i", 0.386, 0.3235, 0.2908], ["Pd", "1a", 0, 0, 0], ["S", "2i", 0.4155, 0.2274, 0.8034], ["O", "2i", 0.2154, 0.1783, 0.9767], ["O", "2i", 0.2662, 0.4216, 0.7069], ["O", "2i", 0.3202, 0.7687, 0.1261], ["O", "2i", 0.5097, 0.089, 0.6878]], "relaxed_in": "r²SCAN", "starting_structure": "a guess, made by putting other elements into another crystal's structure, and relaxing or resizing it with learned potentials"}, "ground_state": {"method": "r²SCAN", "program": "our DFT code", "energy_above_hull_meV_per_atom": 0, "magnetic_order": "none"}, "notes_on_the_results": {"notes": ["The highest energy at which Cs 5p holds most of the states is −6.02 eV, with no empty range between that and the next filled states.", "The remaining notes are on the crystal's structure and ground state.", "The crystal's relaxation moved far from the starting structure."]}, "run_times": {"this_property": ["Our DFT code, r²SCAN single point with density of states (13 atoms, 96 k-points, 768-point k-mesh for the density of states): 51 s on 16 vCPUs (Intel Xeon)."]}}